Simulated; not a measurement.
{"material": "C2/m Al₂O₃(100) on P4₂/mnm GeO₂(100)", "family": "junctions of semiconductors and insulators", "design": {"substrate": "GeO2", "film": "Al2O3 C2/m", "fit": 1}, "method": "One abrupt interface between two stoichiometric slabs in vacuum, at 0 K, with the film strained to the substrate. Indices are on the axes of each space group's standard setting. Each crystal was relaxed beforehand in r²SCAN+rVV10 in VASP. The learned potential PET-MAD ranked its faces and endings, and with D3 chose the arrangement, and but for magnetic metals and some other magnets set the film's thinning and inner displacements and each slab's far face, which DFT holds as they are. r²SCAN+rVV10 in our DFT code (PAW, 480 eV, dipole correction) relaxed up to 6 Å on each side of the interface, and the same atoms of each slab alone, for up to three pairs of endings. The values are those of the pair with the highest work of separation less the cost of its two cuts, which is the potential's less what the bare slabs gain in DFT. Band edges are those of the unstrained bulk crystals in HSE06, plus any spin–orbit shift from r²SCAN in VASP, lined up by the atoms' potentials in each slab's middle, and followed to the interface along any field there.", "check_against_measurements": {"summary": "The valence offsets were compared with published measurements on 103 pairs, whatever face was measured, and the conduction offsets on 40, many of them derived from measured gaps. They were 0.91 and 0.93 eV off (root mean square). Half of the valence offsets were within 0.38 eV, but 19 missed by over 1 eV, and the worst by 3.9 eV. Sorted afterwards, those with a face that is said to be made neutral by a partly filled plane, or with a warning of a field, did no better than predicting no change, and those with a gap of over 6 eV were about 1.2 eV off. The work and the dipole are unchecked. About a fifth of the library was added after this comparison: most of its magnets, ordered alloys and semimetals, every crystal of over 24 atoms, and those with Pr, Nd or a noble gas.", "properties": {"valence offset": {"bar": "missed, with a mean error in a change of 0.92 eV, against a bar of 0.35 and 1.76 for predicting no change", "least_change_taken_as_resolved": "0.95 eV"}, "conduction offset": {"bar": "missed, with a mean error in a change of 0.70 eV, against a bar of 0.35 and 1.42 for predicting no change", "least_change_taken_as_resolved": "0.95 eV"}}}, "known_limit": "Our DFT code often warns that a k-mesh, which is shifted off Γ, lacks the crystal's symmetry. For 107 bulk crystals with that warning, the HSE06 gaps were within 0.1 eV of VASP's. Its effect on the slabs is untested.", "warnings": ["Nothing tests how far the two crystals would react in time, or whether this interface could be grown. Other faces, endings or oxygen contents can give very different values."], "substrate": {"formula": "GeO2", "space_group": "P4_2/mnm", "lattice_lengths_A": [4.4, 4.4, 2.875], "face": "(100)", "cells_in_the_ending": 1, "outer_planes_before_relaxing": "O, Ge at 0.9 Å, O at 1.7 Å, O at 2.2 Å", "on_the_relaxed_bare_face": "each element's outermost atom lies at a depth of 0.0 Å for O and 1.0 Å for Ge", "hse06_gap_eV": 3.75, "r2scan_rvv10_gap_without_spin_orbit_coupling_eV": 2.51, "spin_orbit_coupling_included": true, "bare_ionisation_energy_eV": 9.57, "bare_electron_affinity_eV": 5.82}, "film": {"formula": "Al2O3", "space_group": "C2/m", "lattice_lengths_A": [11.754, 2.903, 5.61], "face": "(100)", "cells_in_the_ending": 1, "outer_planes_before_relaxing": "AlO₂, Al at 0.9 Å, O₂ at 2.0 Å", "on_the_relaxed_bare_face": "each element's outermost atom lies at a depth of 0.0 Å for O and 0.3 Å for Al", "note": "The lattice lengths are the unstrained crystal's, and the bare levels the strained film's.", "hse06_gap_eV": 6.64, "r2scan_rvv10_gap_without_spin_orbit_coupling_eV": 5.57, "spin_orbit_coupling_included": false, "bare_ionisation_energy_eV": 7.91, "bare_electron_affinity_eV": 1.27}, "fit": "3 cells of Al₂O₃(100) on 4 of GeO₂(100), with [001] along [001], in 50.6 Å² and 216 atoms; the film is strained by +2.5% and +1.0% in the plane and −1.8% along its normal", "values": {"valence_offset_eV": 0.6, "conduction_offset_eV": 3.49, "work_of_separation_J_per_m2": 0.85, "shortest_distance_across_A": 1.79, "interface_dipole_eV": -1.07, "alignment": "staggered (type II), with the lower conduction edge in GeO₂ and the higher valence edge in Al₂O₃"}, "standard_errors": {}, "definitions": {"valence_offset_eV": "The film's valence edge less the substrate's.", "conduction_offset_eV": "The film's conduction edge less the substrate's.", "work_of_separation_J_per_m2": "The energy to part the interface into two relaxed slabs, with the film still strained.", "shortest_distance_across_A": "The shortest distance between an atom of the substrate and one of the film.", "interface_dipole_eV": "How far joining raises the film's levels against the substrate's, from where a common vacuum level puts them."}, "search": ["the learned potential PET-MAD, with D3's dispersion, relaxed 32 placings, and has a work of separation of 0.80 J/m² for this one", "GeO₂ ends, before relaxing and in one cell of its face, in O, Ge at 0.9 Å, O at 1.7 Å, O at 2.2 Å", "Al₂O₃ ends, before relaxing and in one cell of its face, in AlO₂, Al at 0.9 Å, O₂ at 2.0 Å"], "other_endings": [], "bonding": "shortest distance across 1.79 Å (Al–O, the film's atom first); contacts within 1.17 times their covalent radii and 0.7 Å of both atoms' shortest: Al–O 4.0 per nm² at 1.79–1.87 Å, O–Ge 4.0 per nm² at 1.96 Å", "structure": {"cell_A": [[5.751, 0.0, 0.0], [0.0, 8.799, 0.0], [0.0, 0.0, 53.76]], "symbols": "O Ge O O Ge O O Ge O O Ge O O Ge O O Ge O O Ge O O Ge O O Ge O O Ge O O Ge O O Ge O O Ge O O Ge O O Ge O O Ge O O Ge O O Ge O O Ge O O Ge O O Ge O O Ge O O Ge O O Ge O O Ge O O Ge O O Ge O O Ge O O Ge O O Ge O O Ge O O Ge O O O Al Al O O Al Al O O O O Al Al O O Al Al O O O O Al Al O O Al Al O O O O Al Al O O Al Al O O O O Al Al O O Al Al O O O O Al Al O O Al Al O O O O Al Al O O Al Al O O O O Al Al O O Al Al O O O O Al Al O O Al Al O O O O Al Al O O Al Al O O O O Al Al O O Al Al O O O O Al Al O O Al Al O O", "substrate_atoms": 96, "positions_from_the_learned_potential_A": [[5.75, 1.6, 7.26], [1.44, 2.12, 8.23], [0.0, 3.2, 9.0], [1.44, 0.92, 9.61], [0.0, 0.0, 10.43], [1.44, 3.54, 11.27], [5.75, 1.34, 11.78], [1.44, 2.2, 12.63], [0.0, 3.06, 13.49], [1.44, 0.86, 13.97], [0.0, 0.0, 14.83], [1.44, 3.54, 15.69], [0.0, 1.34, 16.17], [1.44, 2.2, 17.03], [0.0, 3.06, 17.89], [1.44, 0.86, 18.37], [0.0, 0.0, 19.23], [1.44, 3.56, 20.04], [0.0, 1.37, 20.54], [1.44, 2.27, 21.36], [0.01, 3.16, 22.18], [1.44, 1.0, 22.72], [0.02, 0.04, 23.5], [1.44, 3.3, 24.49], [5.75, 6.0, 7.26], [1.44, 6.52, 8.23], [0.0, 7.6, 9.0], [1.44, 5.32, 9.61], [0.0, 4.4, 10.43], [1.44, 7.94, 11.27], [5.75, 5.74, 11.78], [1.44, 6.6, 12.63], [0.0, 7.46, 13.49], [1.44, 5.26, 13.97], [0.0, 4.4, 14.83], [1.44, 7.94, 15.69], [0.0, 5.74, 16.17], [1.44, 6.6, 17.03], [0.0, 7.46, 17.89], [1.44, 5.26, 18.37], [0.0, 4.4, 19.23], [1.44, 7.92, 20.11], [5.75, 5.68, 20.68], [1.44, 6.54, 21.5], [0.01, 7.45, 22.31], [1.44, 5.33, 23.05], [0.01, 4.22, 23.77], [1.43, 8.33, 24.53], [2.87, 1.6, 7.26], [4.31, 2.12, 8.23], [2.88, 3.2, 9.0], [4.31, 0.92, 9.61], [2.88, 0.0, 10.43], [4.31, 3.54, 11.27], [2.88, 1.34, 11.78], [4.31, 2.2, 12.63], [2.88, 3.06, 13.49], [4.31, 0.86, 13.97], [2.88, 0.0, 14.83], [4.31, 3.54, 15.69], [2.88, 1.34, 16.17], [4.31, 2.2, 17.03], [2.88, 3.06, 17.89], [4.31, 0.86, 18.37], [2.88, 0.0, 19.23], [4.31, 3.56, 20.05], [2.87, 1.37, 20.54], [4.31, 2.27, 21.38], [2.86, 3.16, 22.18], [4.31, 0.98, 22.7], [2.85, 0.04, 23.51], [4.31, 3.16, 24.3], [2.87, 6.0, 7.26], [4.31, 6.52, 8.23], [2.88, 7.6, 9.0], [4.31, 5.32, 9.61], [2.88, 4.4, 10.43], [4.31, 7.94, 11.27], [2.88, 5.74, 11.78], [4.31, 6.6, 12.63], [2.88, 7.46, 13.49], [4.31, 5.26, 13.97], [2.88, 4.4, 14.83], [4.31, 7.94, 15.69], [2.88, 5.74, 16.17], [4.31, 6.6, 17.03], [2.88, 7.46, 17.89], [4.31, 5.26, 18.37], [2.88, 4.4, 19.23], [4.31, 7.92, 20.12], [2.88, 5.68, 20.68], [4.31, 6.55, 21.51], [2.87, 7.45, 22.32], [4.31, 5.32, 23.09], [2.86, 4.22, 23.77], [4.32, 8.28, 24.42], [3.99, 0.03, 46.5], [1.51, 0.03, 46.48], [2.76, 7.36, 46.25], [5.62, 0.03, 45.72], [5.6, 7.36, 44.72], [2.78, 7.36, 44.44], [2.74, 0.03, 43.49], [5.7, 7.36, 42.85], [1.14, 0.03, 42.76], [4.34, 0.03, 42.66], [5.54, 7.36, 40.92], [2.97, 1.5, 40.81], [4.16, 0.03, 40.76], [1.37, 7.37, 40.04], [1.32, 0.03, 39.08], [4.29, 0.03, 38.91], [4.23, 7.36, 37.95], [1.43, 0.03, 37.23], [2.63, 7.36, 37.18], [0.06, 1.5, 37.06], [1.25, 0.03, 35.33], [4.43, 0.03, 35.21], [5.63, 7.36, 35.16], [2.83, 0.03, 34.44], [2.78, 7.37, 33.48], [5.75, 7.36, 33.31], [5.69, 0.03, 32.35], [2.9, 7.36, 31.63], [4.09, 0.03, 31.58], [1.52, 0.04, 31.46], [2.72, 7.35, 29.74], [0.17, 1.55, 29.63], [1.34, 0.04, 29.55], [4.31, 7.34, 28.89], [4.28, 0.07, 28.04], [1.46, 0.09, 27.75], [1.43, 1.48, 26.65], [4.31, 8.72, 26.24], [5.56, 1.38, 25.92], [3.04, 1.37, 25.89], [3.99, 2.96, 46.5], [1.51, 2.96, 46.48], [2.76, 1.5, 46.25], [5.62, 2.96, 45.72], [5.6, 1.49, 44.72], [2.78, 1.5, 44.44], [2.74, 2.96, 43.49], [5.7, 1.49, 42.85], [1.14, 2.96, 42.76], [4.34, 2.96, 42.66], [5.54, 1.49, 40.92], [2.97, 4.43, 40.81], [4.16, 2.97, 40.76], [1.37, 1.5, 40.04], [1.32, 2.97, 39.08], [4.29, 2.96, 38.91], [4.23, 1.49, 37.95], [1.43, 2.96, 37.23], [2.63, 1.49, 37.18], [0.06, 4.44, 37.06], [1.25, 2.96, 35.33], [4.43, 2.97, 35.21], [5.63, 1.5, 35.16], [2.83, 2.97, 34.44], [2.78, 1.5, 33.48], [5.75, 1.49, 33.31], [5.69, 2.96, 32.35], [2.9, 1.49, 31.63], [4.09, 2.96, 31.58], [1.52, 2.97, 31.46], [2.73, 1.55, 29.73], [0.16, 4.39, 29.66], [1.37, 2.98, 29.51], [4.32, 1.54, 28.9], [4.29, 2.98, 27.81], [1.45, 3.02, 27.55], [1.44, 4.49, 26.52], [4.3, 2.66, 26.02], [5.63, 4.83, 25.64], [3.0, 4.81, 25.64], [3.99, 5.89, 46.5], [1.51, 5.89, 46.48], [2.76, 4.43, 46.25], [5.62, 5.89, 45.72], [5.6, 4.43, 44.72], [2.78, 4.43, 44.44], [2.74, 5.9, 43.49], [5.7, 4.43, 42.85], [1.14, 5.89, 42.76], [4.34, 5.9, 42.66], [5.54, 4.43, 40.92], [2.97, 7.37, 40.81], [4.16, 5.9, 40.76], [1.37, 4.43, 40.04], [1.32, 5.9, 39.08], [4.29, 5.89, 38.91], [4.23, 4.43, 37.95], [1.43, 5.89, 37.23], [2.63, 4.43, 37.18], [0.06, 7.37, 37.06], [1.25, 5.89, 35.33], [4.43, 5.9, 35.21], [5.63, 4.43, 35.16], [2.83, 5.9, 34.44], [2.78, 4.43, 33.48], [5.75, 4.43, 33.31], [5.69, 5.89, 32.35], [2.9, 4.43, 31.63], [4.09, 5.89, 31.58], [1.52, 5.9, 31.46], [2.73, 4.39, 29.74], [0.17, 7.35, 29.64], [1.34, 5.88, 29.54], [4.32, 4.38, 28.91], [4.28, 5.82, 28.0], [1.45, 5.82, 27.71], [1.44, 7.38, 26.81], [4.31, 6.03, 26.22], [5.54, 7.36, 26.28], [3.08, 7.35, 26.25]], "relaxed_positions_A": [[5.75, 1.6, 7.26], [1.44, 2.12, 8.23], [0.0, 3.2, 9.0], [1.44, 0.92, 9.61], [0.0, 0.0, 10.43], [1.44, 3.54, 11.27], [5.75, 1.34, 11.78], [1.44, 2.2, 12.63], [0.0, 3.06, 13.49], [1.44, 0.86, 13.97], [0.0, 0.0, 14.83], [1.44, 3.54, 15.69], [0.0, 1.34, 16.17], [1.44, 2.2, 17.03], [0.0, 3.06, 17.89], [1.44, 0.86, 18.37], [0.0, 0.0, 19.23], [1.44, 3.56, 20.03], [-0.01, 1.37, 20.54], [1.43, 2.27, 21.36], [0.0, 3.16, 22.18], [1.44, 0.99, 22.71], [0.02, 0.03, 23.5], [1.44, 3.29, 24.47], [5.75, 6.0, 7.26], [1.44, 6.52, 8.23], [0.0, 7.6, 9.0], [1.44, 5.32, 9.61], [0.0, 4.4, 10.43], [1.44, 7.94, 11.27], [5.75, 5.74, 11.78], [1.44, 6.6, 12.63], [0.0, 7.46, 13.49], [1.44, 5.26, 13.97], [0.0, 4.4, 14.83], [1.44, 7.94, 15.69], [0.0, 5.74, 16.17], [1.44, 6.6, 17.03], [0.0, 7.46, 17.89], [1.44, 5.26, 18.37], [0.0, 4.4, 19.23], [1.44, 7.92, 20.11], [5.75, 5.68, 20.67], [1.44, 6.53, 21.5], [0.01, 7.46, 22.29], [1.44, 5.32, 23.03], [0.02, 4.22, 23.76], [1.43, 8.3, 24.52], [2.87, 1.6, 7.26], [4.31, 2.12, 8.23], [2.88, 3.2, 9.0], [4.31, 0.92, 9.61], [2.88, 0.0, 10.43], [4.31, 3.54, 11.27], [2.88, 1.34, 11.78], [4.31, 2.2, 12.63], [2.88, 3.06, 13.49], [4.31, 0.86, 13.97], [2.88, 0.0, 14.83], [4.31, 3.54, 15.69], [2.88, 1.34, 16.17], [4.31, 2.2, 17.03], [2.88, 3.06, 17.89], [4.31, 0.86, 18.37], [2.88, 0.0, 19.23], [4.31, 3.55, 20.04], [2.87, 1.37, 20.54], [4.31, 2.26, 21.38], [2.86, 3.17, 22.17], [4.31, 0.98, 22.7], [2.85, 0.03, 23.51], [4.32, 3.16, 24.29], [2.87, 6.0, 7.26], [4.31, 6.52, 8.23], [2.88, 7.6, 9.0], [4.31, 5.32, 9.61], [2.88, 4.4, 10.43], [4.31, 7.94, 11.27], [2.88, 5.74, 11.78], [4.31, 6.6, 12.63], [2.88, 7.46, 13.49], [4.31, 5.26, 13.97], [2.88, 4.4, 14.83], [4.31, 7.94, 15.69], [2.88, 5.74, 16.17], [4.31, 6.6, 17.03], [2.88, 7.46, 17.89], [4.31, 5.26, 18.37], [2.88, 4.4, 19.23], [4.31, 7.92, 20.11], [2.88, 5.68, 20.67], [4.32, 6.55, 21.51], [2.87, 7.46, 22.3], [4.32, 5.32, 23.06], [2.87, 4.22, 23.76], [4.32, 8.25, 24.4], [3.99, 0.03, 46.49], [1.52, 0.02, 46.47], [2.76, 7.36, 46.24], [5.62, 0.02, 45.71], [5.61, 7.36, 44.71], [2.78, 7.36, 44.43], [2.74, 0.03, 43.48], [5.71, 7.36, 42.84], [1.14, 0.03, 42.74], [4.34, 0.03, 42.65], [5.55, 7.36, 40.91], [2.97, 1.5, 40.8], [4.17, 0.03, 40.75], [1.37, 7.36, 40.03], [1.32, 0.03, 39.07], [4.29, 0.02, 38.9], [4.23, 7.36, 37.94], [1.44, 0.02, 37.22], [2.63, 7.36, 37.17], [0.06, 1.5, 37.05], [1.26, 0.02, 35.32], [4.43, 0.03, 35.2], [5.63, 7.36, 35.15], [2.83, 0.03, 34.43], [2.78, 7.36, 33.47], [5.75, 7.36, 33.3], [5.69, 0.02, 32.34], [2.9, 7.36, 31.62], [4.09, 0.02, 31.57], [1.52, 0.03, 31.45], [2.72, 7.35, 29.72], [0.17, 1.55, 29.61], [1.34, 0.04, 29.54], [4.31, 7.34, 28.88], [4.28, 0.07, 28.02], [1.46, 0.09, 27.73], [1.44, 1.48, 26.64], [4.31, 8.71, 26.22], [5.57, 1.37, 25.9], [3.04, 1.36, 25.86], [3.99, 2.96, 46.49], [1.52, 2.96, 46.47], [2.76, 1.49, 46.24], [5.62, 2.96, 45.71], [5.61, 1.49, 44.71], [2.78, 1.49, 44.43], [2.74, 2.96, 43.48], [5.71, 1.49, 42.84], [1.14, 2.96, 42.74], [4.34, 2.96, 42.65], [5.55, 1.49, 40.91], [2.97, 4.43, 40.8], [4.17, 2.96, 40.75], [1.37, 1.5, 40.03], [1.32, 2.96, 39.07], [4.29, 2.96, 38.9], [4.23, 1.49, 37.94], [1.44, 2.96, 37.22], [2.63, 1.49, 37.17], [0.06, 4.43, 37.05], [1.26, 2.96, 35.32], [4.43, 2.96, 35.2], [5.63, 1.5, 35.15], [2.83, 2.96, 34.43], [2.78, 1.5, 33.47], [5.75, 1.49, 33.3], [5.69, 2.96, 32.34], [2.9, 1.49, 31.62], [4.09, 2.96, 31.57], [1.52, 2.97, 31.45], [2.73, 1.55, 29.71], [0.16, 4.39, 29.63], [1.37, 2.98, 29.51], [4.32, 1.54, 28.9], [4.28, 2.97, 27.79], [1.46, 3.03, 27.53], [1.44, 4.49, 26.51], [4.3, 2.63, 26.0], [5.64, 4.85, 25.62], [2.99, 4.84, 25.61], [3.99, 5.89, 46.49], [1.52, 5.89, 46.47], [2.76, 4.43, 46.24], [5.62, 5.89, 45.71], [5.61, 4.42, 44.71], [2.78, 4.43, 44.43], [2.74, 5.89, 43.48], [5.71, 4.42, 42.84], [1.14, 5.89, 42.74], [4.34, 5.89, 42.65], [5.55, 4.42, 40.91], [2.97, 7.36, 40.8], [4.17, 5.9, 40.75], [1.37, 4.43, 40.03], [1.32, 5.9, 39.07], [4.29, 5.89, 38.9], [4.23, 4.42, 37.94], [1.44, 5.89, 37.22], [2.63, 4.42, 37.17], [0.06, 7.37, 37.05], [1.26, 5.89, 35.32], [4.43, 5.9, 35.2], [5.63, 4.43, 35.15], [2.83, 5.9, 34.43], [2.78, 4.43, 33.47], [5.75, 4.42, 33.3], [5.69, 5.89, 32.34], [2.9, 4.42, 31.62], [4.09, 5.89, 31.57], [1.52, 5.9, 31.45], [2.73, 4.38, 29.72], [0.17, 7.35, 29.62], [1.35, 5.88, 29.53], [4.32, 4.37, 28.89], [4.28, 5.82, 27.98], [1.45, 5.82, 27.69], [1.44, 7.38, 26.81], [4.31, 6.03, 26.21], [5.54, 7.36, 26.27], [3.08, 7.35, 26.24]], "largest_force_eV_per_A": 0.151}, "run_times": ["structure search with the learned potential PET-MAD and D3 (216 atoms): 596 s on 16 vCPUs (Intel Xeon).", "r²SCAN+rVV10 potentials and edges of a bulk crystal in our DFT code, 2 runs (6 to 10 atoms): 4 to 5 s each on 16 vCPUs (AMD EPYC, Intel Xeon).", "HSE06 band edges of a bulk crystal in our DFT code, 2 runs (6 to 10 atoms): 5 to 27 s each on 16 vCPUs (AMD EPYC, Intel Xeon).", "r²SCAN+rVV10 relaxation of a slab in our DFT code, 3 runs (96 to 216 atoms): 65 to 606 s each on 16 vCPUs (AMD EPYC).", "r²SCAN+rVV10 single point of a slab in our DFT code, 3 runs (96 to 216 atoms): 66 to 332 s each on 16 vCPUs (AMD EPYC)."]}